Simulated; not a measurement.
{"property": "energy of slip along a plane", "host": "InAs", "host_structure": "zinc-blende", "slip": "slip by 1/2[1 -1 0] on (1 1 1), in the shuffle set", "condition": "10×10²⁰ free holes per cm³", "series": ["The slip by 1/2[1 -1 0] on (1 1 1), in the shuffle set in zinc-blende InAs, by free carriers"], "definition": "It's the generalised stacking-fault energy: the excess over the perfect crystal, for each unit of area, as the crystal above a plane slips on that below. Its highest value is the unstable fault energy, and isn't a dislocation's Peierls barrier. On the straight path the atoms and the cell relax only along the normal. Its second half mirrors its first. On the free path they also relax sideways, at right angles to the vector. No atom relaxes along the vector, and the plane keeps its smallest cell, so a lower route may exist. The carriers have a uniform background of opposite charge in place of dopants, in the neutral crystal's lattice. The smearing weakens their binding, and a deep level can draw only on the carriers of this short cell.", "method": "r²SCAN, with plane waves and PAW, in a leaning periodic cell of 12 atoms with no vacuum, and one slip plane in its 21 Å. The learned potential PET-MAD mapped 165 shifts, up to 1.5 Å to either side of the straight path, in the unstrained neutral crystal. Its lowest route gave the free path's starts. The plane waves faded out smoothly about a cutoff of 390 eV, with Gaussian smearing of 0.1 eV, and energies are taken to zero width. It was relaxed on 9×9×1 (generalised) k-points, and its energy is on 19×19×2 (generalised). The DFT code's search for lower electronic states ran on each final structure, and included magnetic ones. HSE06, PBEsol and LDA repeated the highest points as single points on r²SCAN's structures, at 300, 300 and 300 eV. The structures were scaled by 0.996 for PBEsol and 0.986 for LDA, which brings the pure host to that functional's own volume. HSE06 took the coarser mesh, and its energies add r²SCAN's change from that to the finer one. There is no spin–orbit coupling, and no vibration or temperature. Neighbours are listed out to 3.23 Å, or to 1.22 times the nearest one's distance if that is more.", "known_errors": "The energy of slip hasn't been checked against measurements. Cells half as long again moved six curves' tops by 0.3% on average. A search on a wider grid, with about four times the points, found no lower unbroken path for any of 20 curves drawn at random. The effect of strain or of carriers hasn't been checked against measurements.", "doubts": ["Some of these results are doubtful; see the notes after them."], "geometry_r2SCAN": {"vector_in_the_printed_cells_ang": [2.16, -3.741, 0.0], "its_length_ang": 4.32, "gap_between_the_atomic_planes_ang": 2.645}, "straight_path": {"highest_energy_mJ_per_m2": {"r2SCAN": 830, "HSE06": 860, "PBEsol": 713, "LDA": 747}, "agreement": "The methods agree on the sign. They span 147, or 19% of their mean size.", "its_share_of_the_vector": 0.5, "steepest_slope_r2SCAN_GPa": 6.51, "curve_r2SCAN": {"share_of_the_vector": [0.062, 0.125, 0.188, 0.25, 0.312, 0.375, 0.438, 0.5], "energy_mJ_per_m2": [18.4, 71.5, 162, 288, 447, 621, 769, 830], "restoring_stress_GPa": [1.3, 2.63, 4.0, 5.33, 6.32, 6.28, 4.22, 0.0], "expansion_along_the_normal_ang": [0.02, 0.0, -0.02, -0.04, -0.07, -0.08, -0.07, -0.06], "shortest_distance_across_the_plane_ang": ["In–As 2.65", "In–As 2.66", "In–As 2.68", "In–As 2.72", "In–As 2.79", "In–As 2.89", "In–As 3.02", "In–As 3.19"]}, "at_the_highest_point_r2SCAN": {"on_the_coarser_mesh_mJ_per_m2": 845, "nearest_inequivalent_atoms": [{"element": "In", "height_ang": -4.79, "neighbours_ang": "3 As at 2.642, 1 As at 2.669", "bader_charge_e": 0.84}, {"element": "As", "height_ang": -2.12, "neighbours_ang": "4 In at 2.667", "bader_charge_e": -0.73}, {"element": "In", "height_ang": -1.18, "neighbours_ang": "3 As at 2.667, 2 As at 3.195", "bader_charge_e": 0.89}, {"element": "As", "height_ang": 1.18, "neighbours_ang": "3 In at 2.703, 2 In at 3.195", "bader_charge_e": -0.84}, {"element": "In", "height_ang": 2.22, "neighbours_ang": "1 As at 2.641, 3 As at 2.703", "bader_charge_e": 0.81}, {"element": "As", "height_ang": 4.86, "neighbours_ang": "4 In at 2.644", "bader_charge_e": -0.78}], "cell_ang": [[4.32, 0.0, 0.0], [2.16, 3.741, 0.0], [-1.08, 1.871, 21.107]], "atoms_ang": ["As 2.160 3.741 1.356", "In 2.160 1.247 2.236", "As 2.160 1.247 4.886", "In 4.320 2.494 5.758", "As 4.320 2.494 8.427", "In 2.160 3.741 9.371", "As 3.240 1.871 11.725", "In 1.080 3.118 12.767", "As 1.080 3.118 15.408", "In 3.240 4.365 16.290", "As 3.240 4.365 18.932", "In 3.240 1.871 19.820"]}}, "free_path": {"highest_energy_mJ_per_m2": {"r2SCAN": 750, "HSE06": 786, "PBEsol": 637, "LDA": 666}, "agreement": "The methods agree on the sign. They span 149, or 21% of their mean size.", "its_share_of_the_vector": 0.5, "curve_r2SCAN": {"share_of_the_vector": [0.062, 0.125, 0.188, 0.25, 0.312, 0.375, 0.438, 0.5, 0.562, 0.625, 0.688, 0.75, 0.812, 0.875, 0.938], "energy_mJ_per_m2": [18.4, 71.2, 159, 281, 428, 581, 703, 750, 703, 581, 428, 281, 159, 71.2, 18.4], "restoring_stress_GPa": [1.3, 2.61, 3.88, 5.02, 5.69, 5.3, 3.31, 0.0, -3.31, -5.3, -5.69, -5.02, -3.88, -2.61, -1.3], "expansion_along_the_normal_ang": [0.02, 0.0, -0.02, -0.05, -0.09, -0.12, -0.14, -0.15, -0.14, -0.12, -0.09, -0.05, -0.02, 0.0, 0.02], "move_to_the_side_ang": [0.0, -0.03, -0.07, -0.13, -0.23, -0.36, -0.49, -0.56, -0.49, -0.36, -0.23, -0.13, -0.07, -0.03, 0.0], "shortest_distance_across_the_plane_ang": ["In–As 2.65", "In–As 2.66", "In–As 2.68", "In–As 2.72", "In–As 2.78", "In–As 2.86", "In–As 2.98", "In–As 3.15", "In–As 2.98", "In–As 2.86", "In–As 2.78", "In–As 2.72", "In–As 2.68", "In–As 2.66", "In–As 2.65"]}, "at_the_highest_point_r2SCAN": {"on_the_coarser_mesh_mJ_per_m2": 760, "nearest_inequivalent_atoms": [{"element": "In", "height_ang": -4.72, "neighbours_ang": "2 As at 2.642, 1 As at 2.650, 1 As at 2.661", "bader_charge_e": 0.84}, {"element": "As", "height_ang": -2.07, "neighbours_ang": "1 In at 2.624, 1 In at 2.661, 2 In at 2.687", "bader_charge_e": -0.74}, {"element": "In", "height_ang": -1.13, "neighbours_ang": "1 As at 2.624, 2 As at 2.687, 2 As at 3.150", "bader_charge_e": 0.9}, {"element": "As", "height_ang": 1.13, "neighbours_ang": "1 In at 2.656, 2 In at 2.740, 2 In at 3.150", "bader_charge_e": -0.86}, {"element": "In", "height_ang": 2.19, "neighbours_ang": "1 As at 2.638, 1 As at 2.656, 2 As at 2.740", "bader_charge_e": 0.82}, {"element": "As", "height_ang": 4.83, "neighbours_ang": "1 In at 2.638, 3 In at 2.646", "bader_charge_e": -0.79}], "cell_ang": [[4.32, 0.0, 0.0], [2.16, 3.741, 0.0], [-1.564, 1.591, 21.016]], "atoms_ang": ["As 2.301 3.823 1.400", "In 2.301 1.329 2.283", "As 2.324 1.342 4.930", "In 4.489 2.591 5.810", "As 4.320 2.494 8.464", "In 2.121 3.718 9.406", "As 2.844 1.642 11.661", "In 0.632 2.859 12.725", "As 0.750 2.927 15.359", "In 2.910 4.174 16.243", "As 2.906 4.172 18.885", "In 2.905 1.677 19.773"]}}, "perfect_crystal_r2SCAN": {"space_group": "F-43m (216)", "unstrained_cell_to_which_the_indices_refer": {"a_ang": 6.109, "b_ang": 6.109, "c_ang": 6.109, "alpha": 90.0, "beta": 90.0, "gamma": 90.0}, "bulk_modulus_at_fixed_shape_and_sites_GPa": 57, "unstrained_gap_eV": 0.09, "atoms": [{"element": "As", "neighbours_ang": "4 In at 2.645", "bader_charge_e": -0.8}, {"element": "In", "neighbours_ang": "4 As at 2.645", "bader_charge_e": 0.86}]}, "notes_on_the_results": {"doubts": ["In HSE06 the DFT code warned of gap_may_close. That is a numerical caution on a cell with little or no gap, and not a finding."]}, "run_times": ["r²SCAN relaxation of the perfect crystal, in the DFT code (2 atoms): 10 s on 8 vCPUs (AMD EPYC).", "a search of paths of slip on the learned potential PET-MAD (8 atoms): 21 s on 16 vCPUs (Intel Xeon).", "r²SCAN single points of the perfect crystal, in the DFT code (12 atoms): 155 s on 8 vCPUs (Intel Xeon).", "r²SCAN relaxations and single points along a slip, in the DFT code, 3 runs (12 atoms): 182 to 3,367 s each on 16 vCPUs (Intel Xeon, Intel Xeon 6975P-C).", "HSE06 single points on r²SCAN's structures, in the DFT code (12 atoms): 160 s on 16 vCPUs (AMD EPYC 9R45).", "PBEsol search for the perfect crystal's volume, in the DFT code (2 atoms): 4 s on 8 vCPUs (AMD EPYC).", "PBEsol single points on r²SCAN's structures, in the DFT code (12 atoms): 164 s on 16 vCPUs (Intel Xeon).", "LDA search for the perfect crystal's volume, in the DFT code (2 atoms): 4 s on 8 vCPUs (AMD EPYC).", "LDA single points on r²SCAN's structures, in the DFT code (12 atoms): 111 s on 16 vCPUs (Intel Xeon)."]}